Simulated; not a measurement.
{"property": "ideal shear strength", "host": "CeO2", "host_structure": "fluorite-type", "load": "shear on (0 0 1) along [1 1 0]", "series": ["Ideal strengths of fluorite-type CeO2", "The ideal strength of fluorite-type crystals in shear on (0 0 1) along [1 1 0]"], "definition": "The crystal's (0 0 1) planes, whose normal is z, are sheared evenly towards [1 1 0], which is x, with its atoms and the other five stresses relaxed. The ideal strength is the first peak of the true stress against the engineering strain, along a path that keeps the cell's periodicity and the symmetry that the load leaves. It is an upper bound for a crystal with no defects, and real ones usually fail far below it.", "method": "r²SCAN, PBEsol and RPBE each relaxed the crystal and followed its own path, in VASP 6.6.1 (a patched build), in a cell of 3 atoms with 512 k-points and Gaussian smearing of 0.07 eV. All values are from plane waves to 600 eV and the PAW datasets Ce_GW and O_GW_new. Stresses were corrected for the basis's Pulay stress. An optimiser of ours relaxed whatever the load's symmetry leaves free, until what was left should change the stress by about 1% or 0.02 GPa, though a point, even the peak, can be some 6% high where the crystal is about to give way. The highest point was then nudged, within that symmetry, and relaxed again more tightly. A fall of under 2% or 0.03 GPa isn't counted as a peak. The peak is the highest calculated point, so its strain can be off by half a step, and its stress can be about 2% low. HSE06 is a single point at r²SCAN's peak, on 125 k-points. Its stress is the slope of its energy along that path, with r²SCAN's change to the finer mesh added, so it only estimates its own peak. The runs had no spin. r²SCAN's path was tested near its highest stress, and further back if it was unstable there. The test took the phonons by finite displacements (Phonopy), at the 8 wavevectors of a supercell of 24 atoms with 21 k-points, and long waves in every direction from the elastic constants under that stress. It misses instabilities at other wavevectors, and any that has healed by that strain. Wavevectors are in the conventional cell's reciprocal vectors. Gaps are those on the k-mesh. There is no spin–orbit coupling, zero-point motion or temperature.", "known_errors": "On the cases calculated so far, the main method missed its check against published measurements, most of them taken from abstracts or at second hand: a crystal's lowest limit in shear differed from the stress at an indenter's first pop-in by 38% (1.9 GPa) at the median of 22 crystals, and was the higher in 12, and the order was right in 83% of the pairs whose measurements differ by over 30%. In a sample of cases, a finer k-mesh with less smearing moved most peaks by under 1%, but several metals' by up to 7%. Where a curve pauses, the mesh can also decide whether that pause counts as the first peak, and so change the value severalfold. Single points in a second code, our DFT code, on the same structures gave most peak stresses within 2%, and all over 1 GPa within 6%. Where PBEsol's peak was estimated in the same way as HSE06's, as a test, it missed that functional's own by 1% at the median, but by over 10% in a few cases.", "peak_stress_GPa": {"r2SCAN": 10.8, "PBEsol": 11.1, "RPBE": 6.6, "HSE06": 10.3}, "agreement": "The methods span 4.5 GPa, or 46% of their mean size.", "strain_at_the_peak_percent": {"r2SCAN": 29.8, "PBEsol": 28.0, "RPBE": 24.5}, "how_the_path_ends": {"r2SCAN, PBEsol and RPBE": "The stress passes through a smooth peak."}, "earlier_instability": "In r²SCAN the path becomes unstable at about 20.6% strain and 9.38 GPa, which is 87% of its highest stress, by a soft phonon at q = (0, 0, 1). Beyond that the crystal would leave this path. It may fail there, or turn into a less symmetric form that carries more, which wasn't followed.", "peak_stress_over_modulus_under_this_load_r2SCAN": 0.197, "unstrained_crystal": {"space_group": "Fm-3m (225)", "conventional_cell_to_which_the_indices_refer": {"r2SCAN": {"a_ang": 5.44}, "PBEsol": {"a_ang": 5.401}, "RPBE": {"a_ang": 5.509}}, "modulus_under_this_load_from_the_elastic_constants_r2SCAN_GPa": 55, "the_same_from_a_parabola_through_the_path's_first_three_points_r2SCAN_GPa": 55, "structure_r2SCAN": {"cell_ang": [[1.923, 1.923, 2.72], [1.923, -1.923, 2.72], [3.847, 0.0, 0.0]], "atoms_ang": ["Ce 0.000 0.000 0.000", "O 1.923 0.000 1.360", "O 5.770 0.000 4.080"]}}, "path_r2SCAN": {"columns": ["strain_percent", "stress_GPa", "energy_meV_per_atom", "volume_change_percent", "strain_along_z_percent", "the_Ce–O_bond_that_stretches_most_ang", "gap_eV"], "rows": ["0.0 | 0.0 | 0.0 | 0.0 | 0.0 | 2.356 | 2.16", "1.4 | 0.76 | 0.4 | 0.0 | 0.0 | 2.37 | 2.15", "3.5 | 1.91 | 2.8 | 0.1 | 0.0 | 2.392 | 2.14", "7.0 | 3.75 | 11.1 | 0.3 | 0.2 | 2.431 | 2.14", "10.5 | 5.48 | 24.7 | 0.8 | 0.4 | 2.472 | 2.15", "14.0 | 7.06 | 43.3 | 1.3 | 0.7 | 2.516 | 2.17", "17.5 | 8.4 | 66.1 | 2.1 | 1.1 | 2.562 | 2.2", "21.0 | 9.5 | 92.5 | 2.9 | 1.5 | 2.612 | 2.23", "24.5 | 10.3 | 121.6 | 3.9 | 2.0 | 2.667 | 2.24", "28.0 | 10.8 | 152.3 | 5.0 | 2.7 | 2.729 | 2.24", "29.8 | 10.8 | 168.0 | 5.7 | 3.0 | 2.768 | 2.24", "31.5 | 10.8 | 182.9 | 6.2 | 3.4 | 2.802 | 2.24", "35.0 | 10.4 | 211.7 | 7.7 | 4.2 | 2.887 | 2.23"]}, "tests_of_stability_r2SCAN": {"columns": ["strain_percent", "lowest_phonon", "stiffness_of_the_softest_long_wave_GPa"], "rows": ["17.5 | 1.65 THz at q = (0, 0, 1) | 34.9", "21.0 | 0.59i THz at q = (0, 0, 1) | 26.6", "24.5 | 1.78i THz at q = (0, 0, 1) | 16.7", "28.0 | 2.38i THz at q = (0, 0, 1) | 5.6"]}, "path_PBEsol_strain_percent_and_stress_GPa": "0.0 0.0; 1.4 0.82; 3.5 2.06; 7.0 4.04; 10.5 5.9; 14.0 7.56; 17.5 8.98; 21.0 10.1; 24.5 10.9; 28.0 11.1; 31.5 11.0; 35.0 10.2", "path_RPBE_strain_percent_and_stress_GPa": "0.0 0.0; 1.4 0.56; 3.5 1.4; 7.0 2.73; 10.5 3.96; 14.0 5.01; 17.5 5.85; 21.0 6.41; 24.5 6.6; 28.0 6.38", "at_the_highest_stress_r2SCAN": {"space_group": "C2/m (12)", "stresses_xx_yy_zz_yz_xz_xy_GPa_tension_positive": [0.0, 0.0, 0.0, 0.0, 10.8, 0.0], "bonds_in_the_cell_with_their_lengths_unstrained_and_here_ang": ["2 Ce–O: 2.36 to 2.77", "1 O–O: 2.72 to 3.05", "1 O–O: 2.72 to 2.79", "2 O–O: 2.72 to 2.77", "4 Ce–O: 2.36 to 2.39", "2 O–O: 2.72 to 2.74", "2 Ce–O: 2.36 to 2.14"], "structure": {"cell_ang": [[2.76, 1.947, 2.803], [2.76, -1.947, 2.803], [3.897, 0.0, 0.0]], "atoms_ang": ["Ce 0.000 0.000 0.000", "O 2.342 0.000 1.474", "O 7.074 0.000 4.131"]}}, "gaps_there_on_HSE06's_mesh_eV": {"HSE06": 3.81, "r2SCAN": 2.28}, "run_times": ["r²SCAN relaxation of the crystal, in VASP (3 atoms): 146 s on 16 vCPUs (AMD EPYC).", "r²SCAN relaxations along the path, in VASP (3 atoms): 872 s on 16 vCPUs (AMD EPYC).", "HSE06 single point at the peak, in VASP (3 atoms): 592 s on 32 vCPUs (AMD EPYC).", "r²SCAN single point at the peak, in VASP (3 atoms): 38 s on 16 vCPUs (AMD EPYC).", "r²SCAN phonons and stiffness of the unstrained crystal, in VASP (24 atoms): 710 s on 32 vCPUs (AMD EPYC).", "r²SCAN phonons and stiffness of the strained crystal, in VASP, 4 runs (24 atoms): 1,448 to 2,248 s each on 32 vCPUs (AMD EPYC, Intel Xeon).", "PBEsol relaxation of the crystal, in VASP (3 atoms): 25 s on 16 vCPUs (AMD EPYC).", "PBEsol relaxations along the path, in VASP (3 atoms): 334 s on 16 vCPUs (AMD EPYC).", "RPBE relaxation of the crystal, in VASP (3 atoms): 27 s on 16 vCPUs (AMD EPYC).", "RPBE relaxations along the path, in VASP (3 atoms): 318 s on 16 vCPUs (AMD EPYC)."]}